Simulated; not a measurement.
{"series": "On Co(0001) with an adatom, one Co atom takes 2 Cl and then one PMe₃ after another", "what_changes": "their number", "about": "These values are gathered from the members' own records, and the series may have further members that aren't given here. A pair of members is compared in the methods that have both. The methods disagree on it if two put it in opposite orders, each by more than any stated margin, and it's otherwise too close to tell if one is within that margin. Signs are counted likewise. A percentage is null where the mean size is within the margin. Agreement between methods doesn't show that they're right.", "quantities": [{"quantity": "the energy to take up the last ligand, in eV", "methods_and_checks": ["A model of a step in thermal atomic layer etching. Materials and reagents are varied systematically, so this pair needn't be a known or workable etch. Each value is the energy of its equation's right side less the left, so a large positive one is a very unfavourable step. What isn't in square brackets is a gas. Each gas is the one written molecule, though some would condense or form dimers, as those of Al and Ga do strongly. Plane-wave PAW DFT, with no zero-point terms. Learned potentials proposed the structures, r²SCAN+rVV10 converged them, and any other method is a single point on those. RPBE has no dispersion term, so can put a state that dispersion binds, as it does a large adsorbed molecule, far too high. This sort of step hasn't been checked against measurements on surfaces."], "members": [{"member": "1", "note": "[Co with 2 Cl] + PMe₃ → [Co with 2 Cl and 1 PMe₃]. PMe₃ is trimethylphosphine. By a learned potential, the surface with 2 Cl and 1 PMe₃ on its Co atom is metastable by about 2.5 eV.", "r²SCAN+rVV10": -2.05, "rev-vdW-DF2": -1.69, "RPBE": -0.91}, {"member": "2", "note": "[Co with 2 Cl and 1 PMe₃] + PMe₃ → [Co with 2 Cl and 2 PMe₃]. With 2 Cl and 2 PMe₃, a ligand is mainly bonded to a terrace atom. PMe₃ is trimethylphosphine. By a learned potential, the surface with 2 Cl and 1 PMe₃ on its Co atom is metastable by about 2.5 eV. Its own record lists a doubt.", "r²SCAN+rVV10": -1.25, "rev-vdW-DF2": -1.14, "RPBE": 0.13}], "agreement": {"margin": 0.03, "rev-vdW-DF2 against r²SCAN+rVV10": {"on_each_member's_sign": {"agree": 2, "disagree": 0}, "on_each_pair's_order": {"agree": 1, "disagree": 0}, "mean_difference": 0.235, "mean_absolute_difference_as_percent_of_the_mean_size": 14.2, "mean_absolute_difference_in_changes_between_members_as_percent_of_their_mean_size": 31.2}, "RPBE against r²SCAN+rVV10": {"on_each_member's_sign": {"agree": 1, "disagree": 1}, "on_each_pair's_order": {"agree": 1, "disagree": 0}, "mean_difference": 1.26, "mean_absolute_difference_as_percent_of_the_mean_size": 76.4, "mean_absolute_difference_in_changes_between_members_as_percent_of_their_mean_size": 30.0}}}, {"quantity": "the energy for the atom to leave with its ligands, in eV", "methods_and_checks": ["A model of a step in thermal atomic layer etching. Materials and reagents are varied systematically, so this pair needn't be a known or workable etch. Each value is the energy of its equation's right side less the left, so a large positive one is a very unfavourable step. What isn't in square brackets is a gas. Each gas is the one written molecule, though some would condense or form dimers, as those of Al and Ga do strongly. Plane-wave PAW DFT, with no zero-point terms. Learned potentials proposed the structures, r²SCAN+rVV10 converged them, and any other method is a single point on those. RPBE has no dispersion term, so can put a state that dispersion binds, as it does a large adsorbed molecule, far too high. This sort of step hasn't been checked against measurements on surfaces."], "members": [{"member": "1", "note": "[Co with 2 Cl and 1 PMe₃] → [flat surface] + CoCl₂(PMe₃). In r²SCAN+rVV10 another spin of CoCl₂(PMe₃) lies within 0.3 eV, which the other methods didn't calculate and may prefer. By a learned potential, the surface with 2 Cl and 1 PMe₃ on its Co atom is metastable by about 2.5 eV.", "r²SCAN+rVV10": 3.85, "rev-vdW-DF2": 3.39, "RPBE": 1.56}, {"member": "2", "note": "[Co with 2 Cl and 2 PMe₃] → [flat surface] + CoCl₂(PMe₃)₂. With 2 Cl and 2 PMe₃, a ligand is mainly bonded to a terrace atom. In r²SCAN+rVV10 another spin of CoCl₂(PMe₃)₂ lies within 0.3 eV, which the other methods didn't calculate and may prefer. By a learned potential, the surface with 2 Cl and 2 PMe₃ on its Co atom is metastable by about 2.0 eV. Its own record lists a doubt.", "r²SCAN+rVV10": 3.62, "rev-vdW-DF2": 3.14, "RPBE": 0.45}], "agreement": {"margin": 0.03, "all methods but RPBE": {"on_each_member's_sign": {"agree": 2, "disagree": 0}, "on_each_pair's_order": {"agree": 1, "disagree": 0}}, "all methods": {"on_each_member's_sign": {"agree": 2, "disagree": 0}, "on_each_pair's_order": {"agree": 1, "disagree": 0}}, "rev-vdW-DF2 against r²SCAN+rVV10": {"on_each_member's_sign": {"agree": 2, "disagree": 0}, "on_each_pair's_order": {"agree": 1, "disagree": 0}, "mean_difference": -0.47, "mean_absolute_difference_as_percent_of_the_mean_size": 12.6, "mean_absolute_difference_in_changes_between_members_as_percent_of_their_mean_size": 8.7}, "RPBE against r²SCAN+rVV10": {"on_each_member's_sign": {"agree": 2, "disagree": 0}, "on_each_pair's_order": {"agree": 1, "disagree": 0}, "mean_difference": -2.73, "mean_absolute_difference_as_percent_of_the_mean_size": 73.1, "mean_absolute_difference_in_changes_between_members_as_percent_of_their_mean_size": 382.6}}}, {"quantity": "the energy of the whole removal from this site, in eV", "methods_and_checks": ["A model of a step in thermal atomic layer etching. Materials and reagents are varied systematically, so this pair needn't be a known or workable etch. Each value is the energy of its equation's right side less the left, so a large positive one is a very unfavourable step. What isn't in square brackets is a gas. Each gas is the one written molecule, though some would condense or form dimers, as those of Al and Ga do strongly. Plane-wave PAW DFT, with no zero-point terms. Learned potentials proposed the structures, r²SCAN+rVV10 converged them, and any other method is a single point on those. RPBE has no dispersion term, so can put a state that dispersion binds, as it does a large adsorbed molecule, far too high. This sort of step hasn't been checked against measurements on surfaces."], "members": [{"member": "1", "note": "[surface] + 2 HCl + PMe₃ → [flat surface] + CoCl₂(PMe₃) + H₂. In r²SCAN+rVV10 another spin of CoCl₂(PMe₃) lies within 0.3 eV, which the other methods didn't calculate and may prefer.", "r²SCAN+rVV10": -1.5, "rev-vdW-DF2": -1.04, "RPBE": -1.08}, {"member": "2", "note": "[surface] + 2 HCl + 2 PMe₃ → [flat surface] + CoCl₂(PMe₃)₂ + H₂. In r²SCAN+rVV10 another spin of CoCl₂(PMe₃)₂ lies within 0.3 eV, which the other methods didn't calculate and may prefer. Its own record lists a doubt.", "r²SCAN+rVV10": -2.97, "rev-vdW-DF2": -2.44, "RPBE": -2.05}], "agreement": {"margin": 0.03, "all methods but RPBE": {"on_each_member's_sign": {"agree": 2, "disagree": 0}, "on_each_pair's_order": {"agree": 1, "disagree": 0}}, "all methods": {"on_each_member's_sign": {"agree": 2, "disagree": 0}, "on_each_pair's_order": {"agree": 1, "disagree": 0}}, "rev-vdW-DF2 against r²SCAN+rVV10": {"on_each_member's_sign": {"agree": 2, "disagree": 0}, "on_each_pair's_order": {"agree": 1, "disagree": 0}, "mean_difference": 0.495, "mean_absolute_difference_as_percent_of_the_mean_size": 22.1, "mean_absolute_difference_in_changes_between_members_as_percent_of_their_mean_size": 4.8}, "RPBE against r²SCAN+rVV10": {"on_each_member's_sign": {"agree": 2, "disagree": 0}, "on_each_pair's_order": {"agree": 1, "disagree": 0}, "mean_difference": 0.67, "mean_absolute_difference_as_percent_of_the_mean_size": 30.0, "mean_absolute_difference_in_changes_between_members_as_percent_of_their_mean_size": 34.0}}}, {"quantity": "the energy of the whole removal from the bulk crystal, in eV", "methods_and_checks": ["A model of a step in thermal atomic layer etching. Materials and reagents are varied systematically, so this pair needn't be a known or workable etch. Each value is the energy of its equation's right side less the left, so a large positive one is a very unfavourable step. What isn't in square brackets is a gas. Each gas is the one written molecule, though some would condense or form dimers, as those of Al and Ga do strongly. Plane-wave PAW DFT, with no zero-point terms. Learned potentials proposed the structures, r²SCAN+rVV10 converged them, and any other method is a single point on those. RPBE has no dispersion term, so can put a state that dispersion binds, as it does a large adsorbed molecule, far too high. This sort of step hasn't been checked against measurements on surfaces."], "members": [{"member": "1", "note": "[Co's share of the crystal] + 2 HCl + PMe₃ → CoCl₂(PMe₃) + H₂. In r²SCAN+rVV10 another spin of CoCl₂(PMe₃) lies within 0.3 eV, which the other methods didn't calculate and may prefer.", "r²SCAN+rVV10": -0.65, "rev-vdW-DF2": 0.03, "RPBE": -0.23}, {"member": "2", "note": "[Co's share of the crystal] + 2 HCl + 2 PMe₃ → CoCl₂(PMe₃)₂ + H₂. In r²SCAN+rVV10 another spin of CoCl₂(PMe₃)₂ lies within 0.3 eV, which the other methods didn't calculate and may prefer. Its own record lists a doubt.", "r²SCAN+rVV10": -2.12, "rev-vdW-DF2": -1.36, "RPBE": -1.21}], "agreement": {"margin": 0.03, "all methods but RPBE": {"on_each_member's_sign": {"agree": 1, "disagree": 0, "too_close_to_tell": 1}, "on_each_pair's_order": {"agree": 1, "disagree": 0}}, "all methods": {"on_each_member's_sign": {"agree": 1, "disagree": 0, "too_close_to_tell": 1}, "on_each_pair's_order": {"agree": 1, "disagree": 0}}, "rev-vdW-DF2 against r²SCAN+rVV10": {"on_each_member's_sign": {"agree": 1, "disagree": 0, "too_close_to_tell": 1}, "on_each_pair's_order": {"agree": 1, "disagree": 0}, "mean_difference": 0.72, "mean_absolute_difference_as_percent_of_the_mean_size": 52.0, "mean_absolute_difference_in_changes_between_members_as_percent_of_their_mean_size": 5.4}, "RPBE against r²SCAN+rVV10": {"on_each_member's_sign": {"agree": 2, "disagree": 0}, "on_each_pair's_order": {"agree": 1, "disagree": 0}, "mean_difference": 0.665, "mean_absolute_difference_as_percent_of_the_mean_size": 48.0, "mean_absolute_difference_in_changes_between_members_as_percent_of_their_mean_size": 33.3}}}]}